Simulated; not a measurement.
{"material": "P-3m1 La₂O₂S(01-11) on P2₁/c Ba₂Bi₂O₅(100)", "family": "junctions of semiconductors and insulators", "design": {"substrate": "Ba2Bi2O5", "film": "La2O2S", "fit": 1}, "method": "One abrupt interface between two stoichiometric slabs in vacuum, at 0 K, with the film strained to the substrate. Indices are on the axes of each space group's standard setting. Each crystal was relaxed beforehand in r²SCAN+rVV10 in VASP. The learned potential PET-MAD ranked its faces and endings, and with D3 chose the arrangement, and but for magnetic metals and some other magnets set the film's thinning and inner displacements and each slab's far face, which DFT holds as they are. r²SCAN+rVV10 in our DFT code (PAW, 480 eV, dipole correction) relaxed up to 6 Å on each side of the interface, and the same atoms of each slab alone, for up to three pairs of endings. The values are those of the pair with the highest work of separation less the cost of its two cuts, which is the potential's less what the bare slabs gain in DFT. Band edges are those of the unstrained bulk crystals in HSE06, plus any spin–orbit shift from r²SCAN in VASP, lined up by the atoms' potentials in each slab's middle, and followed to the interface along any field there.", "check_against_measurements": {"summary": "The valence offsets were compared with published measurements on 103 pairs, whatever face was measured, and the conduction offsets on 40, many of them derived from measured gaps. They were 0.91 and 0.93 eV off (root mean square). Half of the valence offsets were within 0.38 eV, but 19 missed by over 1 eV, and the worst by 3.9 eV. Sorted afterwards, those with a face that is said to be made neutral by a partly filled plane, or with a warning of a field, did no better than predicting no change, and those with a gap of over 6 eV were about 1.2 eV off. The work and the dipole are unchecked. About a fifth of the library was added after this comparison: most of its magnets, ordered alloys and semimetals, every crystal of over 24 atoms, and those with Pr, Nd or a noble gas.", "properties": {"valence offset": {"bar": "missed, with a mean error in a change of 0.92 eV, against a bar of 0.35 and 1.76 for predicting no change", "least_change_taken_as_resolved": "0.95 eV"}, "conduction offset": {"bar": "missed, with a mean error in a change of 0.70 eV, against a bar of 0.35 and 1.42 for predicting no change", "least_change_taken_as_resolved": "0.95 eV"}}}, "warnings": ["Nothing tests how far the two crystals would react in time, or whether this interface could be grown. Other faces, endings or oxygen contents can give very different values."], "caution": "Some of these results are doubtful; see the notes after them.", "substrate": {"formula": "Ba2Bi2O5", "space_group": "P2_1/c", "lattice_lengths_A": [7.339, 7.543, 6.07], "face": "(100)", "cells_in_the_ending": 1, "outer_planes_before_relaxing": "O, Bi₂ at 0.9 Å, O₄ at 2.2 Å, Ba₂ at 2.6 Å (the cut goes through a plane of O₂, and leaves it partly filled, with O)", "on_the_relaxed_bare_face": "each element's outermost atom lies at a depth of 0.0 Å for O, 0.4 Å for Bi and 2.2 Å for Ba", "hse06_gap_eV": 2.73, "r2scan_rvv10_gap_without_spin_orbit_coupling_eV": 2.18, "spin_orbit_coupling_included": true, "bare_ionisation_energy_eV": 5.42, "bare_electron_affinity_eV": 2.69}, "film": {"formula": "La2O2S", "space_group": "P-3m1", "lattice_lengths_A": [4.042, 4.042, 6.931], "face": "(01-11)", "cells_in_the_ending": 1, "outer_planes_before_relaxing": "O, LaS at 0.8 Å, La at 1.1 Å, O at 1.8 Å", "on_the_relaxed_bare_face": "each element's outermost atom lies at a depth of 0.0 Å for O, 0.6 Å for La and 0.6 Å for S", "note": "The lattice lengths are the unstrained crystal's, and the bare levels the strained film's.", "hse06_gap_eV": 4.08, "r2scan_rvv10_gap_without_spin_orbit_coupling_eV": 3.34, "spin_orbit_coupling_included": true, "bare_ionisation_energy_eV": 5.67, "bare_electron_affinity_eV": 1.58}, "fit": "3 cells of La₂O₂S(01-11) on 2 of Ba₂Bi₂O₅(100), with [1-101] along [01-1], in 91.6 Å² and 198 atoms; the film is strained by +0.1% and −2.9% in the plane and +1.0% along its normal", "values": {"valence_offset_eV": 0.1, "conduction_offset_eV": 1.45, "work_of_separation_J_per_m2": 0.53, "shortest_distance_across_A": 2.46, "interface_dipole_eV": 0.34, "alignment": "between types I and II, as the two valence edges are nearly level"}, "standard_errors": {}, "definitions": {"valence_offset_eV": "The film's valence edge less the substrate's.", "conduction_offset_eV": "The film's conduction edge less the substrate's.", "work_of_separation_J_per_m2": "The energy to part the interface into two relaxed slabs, with the film still strained.", "shortest_distance_across_A": "The shortest distance between an atom of the substrate and one of the film.", "interface_dipole_eV": "How far joining raises the film's levels against the substrate's, from where a common vacuum level puts them."}, "search": ["the learned potential PET-MAD, with D3's dispersion, relaxed 32 placings, and has a work of separation of 0.63 J/m² for this one", "Ba₂Bi₂O₅ ends, before relaxing and in one cell of its face, in O, Bi₂ at 0.9 Å, O₄ at 2.2 Å, Ba₂ at 2.6 Å (the cut goes through a plane of O₂, and leaves it partly filled, with O)", "La₂O₂S ends, before relaxing and in one cell of its face, in O, LaS at 0.8 Å, La at 1.1 Å, O at 1.8 Å"], "other_endings": [], "bonding": "shortest distance across 2.46 Å (La–O, the film's atom first); contacts within 1.17 times their covalent radii and 0.7 Å of both atoms' shortest: La–O 2.2 per nm² at 2.46–2.63 Å, La–Bi 3.3 per nm² at 3.37–3.78 Å, La–Ba 1.1 per nm² at 4.75 Å", "structure": {"cell_A": [[6.07, 7.543, 0.0], [-6.07, 7.543, 0.0], [0.0, 0.0, 53.76]], "symbols": "O Bi Bi O O O O Ba Ba Ba Ba O O O O Bi Bi O O Bi Bi O O O O Ba Ba Ba Ba O O O O Bi Bi O O Bi Bi O O O O Ba Ba Ba Ba O O O O Bi Bi O O Bi Bi O O O O Ba Ba Ba Ba O O O O Bi Bi O O Bi Bi O O O O Ba Ba Ba Ba O O O O Bi Bi O O Bi Bi O O O O Ba Ba Ba Ba O O O O Bi Bi O O La S La O O La S La O O La S La O O La S La O O La S La O O La S La O O La S La O O La S La O O La S La O O La S La O O La S La O O La S La O O La S La O O La S La O O La S La O O La S La O O La S La O O La S La O", "substrate_atoms": 108, "positions_from_the_learned_potential_A": [[-4.27, 7.07, 6.98], [0.98, 4.94, 7.53], [3.83, 6.72, 7.38], [-2.18, 8.21, 8.8], [0.86, 3.2, 8.81], [2.83, 5.27, 8.65], [-0.32, 13.37, 8.9], [-4.97, 8.24, 9.17], [-1.82, 10.71, 9.3], [4.25, 6.97, 11.12], [1.2, 4.37, 11.16], [-3.36, 9.58, 11.57], [-0.34, 9.33, 11.54], [1.42, 6.91, 11.53], [-1.67, 11.99, 11.58], [-1.52, 10.39, 12.89], [-4.56, 8.47, 12.89], [-2.7, 7.54, 13.8], [0.33, 3.77, 13.8], [2.19, 4.69, 14.72], [5.22, 6.62, 14.72], [-0.73, 8.21, 16.04], [2.3, 3.11, 16.04], [4.02, 5.54, 16.06], [0.98, 5.77, 16.06], [-3.57, 8.12, 16.45], [-0.54, 10.73, 16.45], [5.59, 6.96, 18.37], [2.56, 4.35, 18.37], [-2.0, 9.54, 18.76], [1.03, 1.77, 18.76], [2.75, 6.88, 18.78], [-0.29, 11.98, 18.78], [-0.17, 10.39, 20.1], [-3.2, 8.47, 20.1], [-1.35, 7.54, 21.02], [1.68, 3.77, 21.02], [3.54, 4.69, 21.94], [0.5, 6.62, 21.94], [-5.41, 8.21, 23.25], [-2.42, 10.7, 23.34], [-0.68, 13.12, 23.31], [2.33, 5.82, 23.24], [-2.28, 8.13, 23.59], [0.81, 3.21, 23.63], [0.75, 6.98, 25.52], [-2.21, 11.94, 25.73], [-0.69, 9.61, 26.23], [-3.9, 9.19, 26.04], [4.15, 6.88, 26.01], [1.11, 4.49, 25.94], [0.99, 2.94, 27.3], [-2.18, 8.6, 27.3], [-3.05, 10.75, 28.08], [1.8, 7.07, 6.98], [0.98, 12.48, 7.53], [-2.24, 6.72, 7.38], [3.89, 8.21, 8.8], [0.86, 10.75, 8.81], [-3.24, 5.27, 8.65], [-0.32, 5.82, 8.9], [1.1, 8.24, 9.17], [-1.82, 3.17, 9.3], [-1.82, 6.97, 11.12], [1.2, 11.91, 11.16], [2.71, 9.58, 11.57], [-0.34, 1.79, 11.54], [-4.65, 6.91, 11.53], [-1.67, 4.45, 11.58], [-1.52, 2.85, 12.89], [1.51, 8.47, 12.89], [3.37, 7.54, 13.8], [0.33, 11.31, 13.8], [2.19, 12.24, 14.72], [-0.85, 6.62, 14.72], [5.34, 8.21, 16.04], [2.3, 10.65, 16.04], [-2.05, 5.54, 16.06], [0.98, 13.32, 16.06], [2.5, 8.12, 16.45], [-0.54, 3.19, 16.45], [-0.48, 6.96, 18.37], [2.56, 11.9, 18.37], [4.07, 9.54, 18.76], [1.03, 9.31, 18.76], [-3.32, 6.88, 18.78], [-0.29, 4.44, 18.78], [-0.17, 2.85, 20.1], [2.87, 8.47, 20.1], [4.72, 7.54, 21.02], [1.68, 11.31, 21.02], [-2.53, 4.69, 21.94], [0.5, 14.16, 21.94], [0.62, 8.22, 23.27], [-2.45, 3.13, 23.3], [-0.69, 5.55, 23.29], [-3.74, 5.79, 23.26], [3.86, 8.12, 23.64], [0.8, 10.77, 23.65], [-5.27, 6.91, 25.52], [-2.09, 4.47, 25.63], [-0.74, 1.97, 25.89], [2.24, 9.08, 26.22], [-1.95, 6.99, 25.89], [1.26, 11.95, 25.98], [1.26, 10.54, 27.46], [4.04, 8.59, 27.27], [-2.68, 3.34, 28.0], [-1.45, 12.22, 46.78], [0.57, 11.15, 46.23], [-1.45, 8.87, 46.21], [4.62, 6.72, 45.79], [0.57, 13.24, 45.04], [0.57, 10.63, 43.87], [-1.46, 9.57, 43.12], [4.62, 7.38, 42.91], [0.57, 12.73, 42.73], [-1.45, 11.67, 42.01], [-1.45, 9.08, 40.72], [4.62, 8.02, 39.95], [0.57, 13.38, 39.79], [-1.45, 11.2, 39.62], [0.57, 10.14, 38.85], [4.62, 7.55, 37.57], [0.57, 14.03, 36.8], [-1.45, 11.85, 36.63], [0.57, 9.66, 36.47], [0.57, 1.06, 35.7], [0.58, 13.6, 34.43], [-1.47, 12.53, 33.71], [0.57, 10.34, 33.55], [-5.5, 8.16, 33.3], [4.63, 7.09, 32.58], [-1.45, 12.06, 31.39], [0.56, 11.03, 30.72], [2.54, 8.82, 30.4], [4.63, 6.58, 30.23], [0.58, 13.02, 29.54], [-3.48, 4.68, 46.78], [-1.46, 3.61, 46.23], [2.59, 8.87, 46.21], [-3.48, 6.72, 45.79], [-1.45, 5.69, 45.04], [-1.45, 3.09, 43.87], [2.59, 9.57, 43.12], [-3.48, 7.38, 42.91], [-1.45, 5.19, 42.73], [2.59, 11.67, 42.01], [2.59, 9.08, 40.72], [-3.48, 8.02, 39.95], [-1.45, 5.84, 39.79], [2.59, 11.2, 39.62], [-1.45, 2.59, 38.85], [-3.48, 7.55, 37.57], [-1.45, 6.49, 36.8], [2.59, 11.85, 36.63], [-1.45, 2.12, 36.47], [-1.45, 8.6, 35.7], [-1.46, 6.04, 34.43], [-3.46, 4.98, 33.68], [-1.46, 2.78, 33.47], [-1.46, 8.15, 33.32], [-3.48, 7.08, 32.54], [-3.45, 4.52, 31.34], [-1.56, 3.52, 30.29], [0.56, 1.26, 30.2], [-3.49, 6.59, 30.18], [-1.46, 5.68, 29.54], [0.57, 4.68, 46.78], [2.59, 3.61, 46.23], [0.57, 1.33, 46.21], [0.57, 6.72, 45.79], [2.59, 5.69, 45.04], [-3.48, 10.63, 43.87], [0.57, 2.02, 43.12], [0.57, 7.38, 42.91], [2.59, 5.19, 42.73], [0.57, 4.13, 42.01], [0.57, 1.54, 40.72], [0.57, 8.02, 39.95], [2.59, 5.84, 39.79], [0.57, 3.65, 39.62], [-3.48, 10.14, 38.85], [0.57, 7.55, 37.57], [2.59, 6.49, 36.8], [0.57, 4.3, 36.63], [-3.48, 9.66, 36.47], [2.59, 8.6, 35.7], [2.59, 6.03, 34.43], [0.55, 4.93, 33.63], [-3.48, 10.33, 33.5], [2.6, 8.14, 33.32], [0.56, 7.06, 32.61], [0.52, 4.48, 31.28], [2.64, 3.51, 30.45], [-1.38, 8.86, 30.42], [0.57, 6.6, 30.27], [2.61, 5.68, 29.65]], "relaxed_positions_A": [[-4.27, 7.07, 6.98], [0.98, 4.94, 7.53], [3.83, 6.72, 7.38], [-2.18, 8.21, 8.8], [0.86, 3.2, 8.81], [2.83, 5.27, 8.65], [-0.32, 13.37, 8.9], [-4.97, 8.24, 9.17], [-1.82, 10.71, 9.3], [4.25, 6.97, 11.12], [1.2, 4.37, 11.16], [-3.36, 9.58, 11.57], [-0.34, 9.33, 11.54], [1.42, 6.91, 11.53], [-1.67, 11.99, 11.58], [-1.52, 10.39, 12.89], [-4.56, 8.47, 12.89], [-2.7, 7.54, 13.8], [0.33, 3.77, 13.8], [2.19, 4.69, 14.72], [5.22, 6.62, 14.72], [-0.73, 8.21, 16.04], [2.3, 3.11, 16.04], [4.02, 5.54, 16.06], [0.98, 5.77, 16.06], [-3.57, 8.12, 16.45], [-0.54, 10.73, 16.45], [5.59, 6.96, 18.37], [2.56, 4.35, 18.37], [-2.0, 9.54, 18.76], [1.03, 1.77, 18.76], [2.75, 6.88, 18.78], [-0.29, 11.98, 18.78], [-0.17, 10.39, 20.1], [-3.2, 8.47, 20.1], [-1.35, 7.54, 21.02], [1.68, 3.77, 21.02], [3.54, 4.69, 21.94], [0.5, 6.62, 21.94], [-5.41, 8.21, 23.24], [-2.43, 10.71, 23.33], [-0.68, 13.1, 23.29], [2.33, 5.82, 23.22], [-2.28, 8.14, 23.6], [0.81, 3.2, 23.65], [0.75, 7.0, 25.54], [-2.2, 11.94, 25.75], [-0.68, 9.61, 26.23], [-3.91, 9.2, 26.0], [4.19, 6.89, 25.98], [1.14, 4.51, 25.91], [1.0, 2.96, 27.28], [-2.19, 8.62, 27.3], [-3.03, 10.71, 28.05], [1.8, 7.07, 6.98], [0.98, 12.48, 7.53], [-2.24, 6.72, 7.38], [3.89, 8.21, 8.8], [0.86, 10.75, 8.81], [-3.24, 5.27, 8.65], [-0.32, 5.82, 8.9], [1.1, 8.24, 9.17], [-1.82, 3.17, 9.3], [-1.82, 6.97, 11.12], [1.2, 11.91, 11.16], [2.71, 9.58, 11.57], [-0.34, 1.79, 11.54], [-4.65, 6.91, 11.53], [-1.67, 4.45, 11.58], [-1.52, 2.85, 12.89], [1.51, 8.47, 12.89], [3.37, 7.54, 13.8], [0.33, 11.31, 13.8], [2.19, 12.24, 14.72], [-0.85, 6.62, 14.72], [5.34, 8.21, 16.04], [2.3, 10.65, 16.04], [-2.05, 5.54, 16.06], [0.98, 13.32, 16.06], [2.5, 8.12, 16.45], [-0.54, 3.19, 16.45], [-0.48, 6.96, 18.37], [2.56, 11.9, 18.37], [4.07, 9.54, 18.76], [1.03, 9.31, 18.76], [-3.32, 6.88, 18.78], [-0.29, 4.44, 18.78], [-0.17, 2.85, 20.1], [2.87, 8.47, 20.1], [4.72, 7.54, 21.02], [1.68, 11.31, 21.02], [-2.53, 4.69, 21.94], [0.5, 14.16, 21.94], [0.61, 8.22, 23.26], [-2.45, 3.14, 23.29], [-0.69, 5.54, 23.26], [-3.74, 5.79, 23.24], [3.86, 8.13, 23.66], [0.8, 10.76, 23.67], [-5.27, 6.93, 25.53], [-2.08, 4.47, 25.63], [-0.72, 1.99, 25.86], [2.25, 9.1, 26.18], [-1.92, 6.99, 25.87], [1.29, 11.96, 25.97], [1.29, 10.55, 27.45], [4.05, 8.62, 27.26], [-2.65, 3.3, 27.96], [-1.46, 12.26, 46.81], [0.57, 11.18, 46.26], [-1.46, 8.9, 46.23], [4.62, 6.75, 45.82], [0.57, 13.27, 45.06], [0.57, 10.66, 43.9], [-1.46, 9.6, 43.15], [4.62, 7.41, 42.93], [0.57, 12.76, 42.76], [-1.45, 11.7, 42.04], [-1.45, 9.11, 40.75], [4.62, 8.05, 39.98], [0.57, 13.41, 39.81], [-1.45, 11.23, 39.65], [0.57, 10.17, 38.88], [4.62, 7.58, 37.59], [0.57, 14.06, 36.83], [-1.45, 11.88, 36.66], [0.57, 9.7, 36.49], [0.57, 1.09, 35.72], [0.58, 13.6, 34.44], [-1.47, 12.53, 33.71], [0.57, 10.34, 33.56], [-5.5, 8.16, 33.31], [4.63, 7.08, 32.56], [-1.44, 12.03, 31.38], [0.57, 10.99, 30.72], [2.54, 8.79, 30.35], [4.63, 6.55, 30.22], [0.58, 12.96, 29.51], [-3.48, 4.71, 46.81], [-1.46, 3.64, 46.26], [2.59, 8.9, 46.23], [-3.48, 6.75, 45.82], [-1.45, 5.72, 45.06], [-1.45, 3.12, 43.9], [2.59, 9.6, 43.15], [-3.48, 7.41, 42.93], [-1.45, 5.22, 42.76], [2.59, 11.7, 42.04], [2.59, 9.11, 40.75], [-3.48, 8.05, 39.98], [-1.45, 5.87, 39.81], [2.59, 11.23, 39.65], [-1.45, 2.62, 38.88], [-3.48, 7.58, 37.59], [-1.45, 6.52, 36.83], [2.59, 11.88, 36.66], [-1.45, 2.15, 36.49], [-1.45, 8.63, 35.72], [-1.46, 6.04, 34.44], [-3.45, 4.98, 33.69], [-1.46, 2.78, 33.46], [-1.46, 8.14, 33.34], [-3.48, 7.08, 32.53], [-3.45, 4.48, 31.34], [-1.53, 3.48, 30.33], [0.57, 1.23, 30.09], [-3.48, 6.55, 30.19], [-1.45, 5.63, 29.53], [0.57, 4.71, 46.81], [2.59, 3.64, 46.26], [0.57, 1.36, 46.23], [0.57, 6.75, 45.82], [2.59, 5.72, 45.06], [-3.48, 10.66, 43.9], [0.57, 2.05, 43.15], [0.57, 7.41, 42.93], [2.59, 5.22, 42.76], [0.57, 4.16, 42.04], [0.57, 1.57, 40.75], [0.57, 8.05, 39.98], [2.59, 5.87, 39.81], [0.57, 3.69, 39.65], [-3.48, 10.17, 38.88], [0.57, 7.58, 37.59], [2.59, 6.52, 36.83], [0.57, 4.34, 36.66], [-3.48, 9.7, 36.49], [2.59, 8.63, 35.72], [2.59, 6.04, 34.44], [0.56, 4.93, 33.65], [-3.47, 10.32, 33.49], [2.6, 8.14, 33.33], [0.57, 7.06, 32.59], [0.54, 4.43, 31.28], [2.64, 3.47, 30.46], [-1.38, 8.82, 30.38], [0.58, 6.57, 30.26], [2.61, 5.62, 29.62]], "largest_force_eV_per_A": 0.02}, "notes_on_the_results": {"warnings": ["Ba₂Bi₂O₅'s bare levels, and so the dipole, are those of its partly filled plane, and may be far from a real surface's. So may the line-up, where the crystals hardly bond."]}, "run_times": ["structure search with the learned potential PET-MAD and D3 (198 atoms): 356 s on 16 vCPUs (AMD EPYC).", "r²SCAN+rVV10 potentials and edges of a bulk crystal in our DFT code, 2 runs (5 to 18 atoms): 5 to 12 s each on 16 vCPUs (AMD EPYC, Intel Xeon).", "HSE06 band edges of a bulk crystal in our DFT code (18 atoms): 12 s on 60 vCPUs (AMD EPYC).", "HSE06 band edges of a bulk crystal in our DFT code (5 atoms): 8 s on 16 vCPUs (AMD EPYC).", "r²SCAN+rVV10 relaxation of a slab in our DFT code, 3 runs (90 to 198 atoms): 99 to 862 s each on 16 vCPUs (AMD EPYC, Intel Xeon).", "r²SCAN+rVV10 single point of a slab in our DFT code, 3 runs (90 to 198 atoms): 61 to 223 s each on 16 vCPUs (Intel Xeon)."]}